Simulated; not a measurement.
{"formula": "Zr6AgAs2", "space_group": "P-62m", "property": "orbital make-up of the electronic states", "method": {"name": "r²SCAN, with Löwdin's projections of the states", "program": "our DFT code", "known_error": "In our tests on 61 crystals, our DFT code and VASP agreed within 0.05 eV on a centre and 1 point on a share nine times in ten, but another choice of orbitals often changes a share by 10 to 60% of itself, and typically moves a centre by 0.1 eV, or by 0.3 for an early metal's d and 0.7 for a metal's p."}, "notes": ["Our DFT code projects the states on free atoms' orbitals, made orthogonal by Löwdin's method, and our own script averages over energy, so counts and shares are approximate.", "A shell's centre is the mean energy of the middle 80% of its filled states, over all its element's atoms, and its marks are the means around their 10% and 90% points. Its count includes its share of the bonds, so a formally empty shell has one too.", "Energies are from the Fermi level, and states are counted down to −12 eV, or −17 for Zr 4d, As 4s and As 4p. A shell may have gaps between its marks, so its centre is a mean and needn't be a level. Weight in a distant band can pull a mark far out, and the centre too.", "Densities of states are of both spins, and are converged to about 5%, except beside narrow peaks and in dips. Those at the Fermi level are averaged over about 0.1 eV, so beside a steep edge they take in its tail.", "The rest of the states lies in shells that aren't named, such as most elements' outer s, or in no orbital, as between the atoms. Most metals' empty p shells aren't projected on, so their neighbours' counts and shares take in part of that weight."], "values": {"filled_shells": {"Zr 4d": {"electrons_per_atom": 3.1, "centre_eV": -1.61, "lower_mark_eV": -4.9, "upper_mark_eV": -0.3}, "Ag 4d": {"electrons_per_atom": 9.5, "centre_eV": -5.98, "lower_mark_eV": -6.2, "upper_mark_eV": -5.6}, "As 4s": {"electrons_per_atom": 1.5, "centre_eV": -11.61, "lower_mark_eV": -12.0, "upper_mark_eV": -10.1}, "As 4p": {"electrons_per_atom": 3.8, "centre_eV": -3.8, "lower_mark_eV": -5.0, "upper_mark_eV": -1.9}}, "states_at_the_fermi_level_per_eV_per_atom": 0.73, "mean_states_per_eV_per_atom_in_ranges_from_the_fermi_level": {"−1.5 to 0 eV": 1.01, "−0.3 to 0 eV": 0.95, "0 to 0.3 eV": 0.64, "0 to 1.5 eV": 0.7}, "shares_at_the_fermi_level_percent": {"Zr 4d": 83, "As 4p": 4, "Ag 4d": 2, "the rest": 11}, "states_at_the_fermi_level_per_eV_per_atom_of_its_element": {"Zr 4d": 0.91, "Ag 4d": 0.14, "As 4s": 0.008, "As 4p": 0.12}}, "structure": {"cell": {"a": 7.535, "c": 3.752}, "sites": [["Zr", "3f", 0.414, 0, 0], ["Zr", "3g", 0.7369, 0, 0.5], ["Ag", "1a", 0, 0, 0], ["As", "2d", "1/3", "2/3", 0.5]], "relaxed_in": "r²SCAN", "starting_structure": "a guess, made by putting other elements into a known structure and scaling its cell"}, "ground_state": {"method": "r²SCAN", "program": "our DFT code", "energy_above_hull_meV_per_atom": 109, "magnetic_order": "none"}, "notes_on_the_results": {"notes": ["Within 1.5 eV of the Fermi level the density of states, per eV and atom and averaged over about 0.1 eV, is highest (1.53) at −1.00 eV. It stays above half of that from −1.18 to −0.03 eV. Within 1.5 eV of the Fermi level it is lowest (0.35) at +0.50 eV."]}, "run_times": {"this_property": ["Our DFT code, r²SCAN single point with density of states (9 atoms, 360 k-points, 1,800-point k-mesh for the density of states): 23 s on 16 vCPUs (AMD EPYC)."]}}